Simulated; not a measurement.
{"step": "CHCCHC* → CCHC* + CH*", "face": "Ir(111)", "method": "r²SCAN+rVV10 single points in two plane-wave PAW programs, our DFT code and VASP 6.6.1 (at 600 eV, mostly on its GW or hard potentials, with real-space projectors and from a rough start in RPBE), on a saddle and the minima on its two sides, as rev-vdW-DF2 made them from a learned potential's path. They share the slab of 96 atoms, the k-mesh and the smearing. Both values are without spin, so that they can be compared. rev-vdW-DF2 found no moment at the saddle, though r²SCAN may have a lower, magnetic state. The minima needn't be the lowest states of the reactants and products, and a star marks what is adsorbed. This tests the programs, and says nothing of the functional's own error.", "bonded": {"before": "C to 3 Ir (×3); C to 1 Ir", "top": "C to 3 Ir (×3); C to 1 Ir", "after": "C to 3 Ir (×3); C to 1 Ir"}, "top_above_the_minimum_before_it_eV": {"our DFT code": 0.088, "VASP": 0.09, "difference": "0.002 eV, of values near zero"}, "top_above_the_minimum_after_it_eV": {"our DFT code": 1.197, "VASP": 1.199, "difference": "0.002 eV, 0.2% of their mean size"}, "run_times": ["r²SCAN+rVV10 single point on a slab in our DFT code, with a search for lower electronic states, 3 runs (102 atoms): 278 to 434 s each on 16 vCPUs (AMD EPYC)."]}